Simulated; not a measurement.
{"series": "Wet etching by NH₃, with 3 further water molecules: Si–NH₂, with NH₂ or NHSiH₃ on the centre", "what_changes": "the number of NHSiH₃ groups on the centre", "about": "These values are gathered from the members' own records, and the series may have further members that aren't given here. A pair of members is compared in the methods that have both. The methods disagree on it if two put it in opposite orders, each by more than any stated margin, and it's otherwise too close to tell if one is within that margin. Signs are counted likewise. A percentage is null where the mean size is within the margin. Agreement between methods doesn't show that they're right.", "quantities": [{"quantity": "the free-energy barrier at 25 °C, in kJ/mol, as the largest rise from the separate reactants, their complex or an intermediate", "methods_and_checks": ["Each cluster is a free molecule, whose name gives the bond that breaks after a dash, or as atoms 1 and 2 of its SMILES, and one step's rate isn't a film's etch rate. The functionals' values are def2-TZVPD single points by PySCF 2.15.1, in SMD water unless another continuum is named, on B3LYP-D4's structures, which a learned potential proposed, and with B3LYP-D4's vibrations. Any CCSD(T) is Psi4 1.11's DLPNO, with MP2's correction to the basis limit and ωB97M-V's solvation. The separate reactants are the cluster alone, and the etchant with its waters, each at 1 mol/L but for water, which is pure. Every method's barrier is along the path whose top is the lowest found by ωB97M-V, though it may start from a minimum beside that path, and every method's highest free energy is on that same path, which needn't be the lowest by the other methods. These calculations missed their check against measurements. ωB97M-V's barriers are 13 kJ/mol (17%) off on average for molecules in water, and order 49 of 53 clearly different pairs rightly, but its differences are about as far off as the measured ones are large. Against films' etch rates it's 27 kJ/mol (30%) off for Si, Ge and their compounds, and 44 (54%) too low for metals' oxides. It orders only 24 of 35 clear pairs of films rightly, and wrongly makes nitride faster than silica in dilute HF, and Ge slower than Si in H₂O₂."], "members": [{"member": "Si(NH₂)₃–NH₂", "note": "Associative.", "ωB97M-V": 71.8, "PBE0-D3(BJ)": 57.6, "r²SCAN-D4": 52.7, "LC-ωPBE-D3(BJ)": 63.3, "CCSD(T)": 76.3, "ωB97M-V in C-PCM": 87.5}, {"member": "Si(NHSiH₃)₃–NH₂", "note": "Associative.", "ωB97M-V": 73.1, "PBE0-D3(BJ)": 72.7, "r²SCAN-D4": 66.9, "LC-ωPBE-D3(BJ)": 68.4, "ωB97M-V in C-PCM": 78.5}], "agreement": {"margin": 4.0, "all methods": {"on_each_member's_sign": {"agree": 2, "disagree": 0}, "on_each_pair's_order": {"agree": 0, "disagree": 1}}, "PBE0-D3(BJ) against ωB97M-V": {"on_each_member's_sign": {"agree": 2, "disagree": 0}, "on_each_pair's_order": {"agree": 0, "disagree": 0, "too_close_to_tell": 1}, "mean_difference": -7.3, "mean_absolute_difference_as_percent_of_the_mean_size": 10.1, "mean_absolute_difference_in_changes_between_members_as_percent_of_their_mean_size": null}, "r²SCAN-D4 against ωB97M-V": {"on_each_member's_sign": {"agree": 2, "disagree": 0}, "on_each_pair's_order": {"agree": 0, "disagree": 0, "too_close_to_tell": 1}, "mean_difference": -12.6, "mean_absolute_difference_as_percent_of_the_mean_size": 17.5, "mean_absolute_difference_in_changes_between_members_as_percent_of_their_mean_size": null}, "LC-ωPBE-D3(BJ) against ωB97M-V": {"on_each_member's_sign": {"agree": 2, "disagree": 0}, "on_each_pair's_order": {"agree": 0, "disagree": 0, "too_close_to_tell": 1}, "mean_difference": -6.6, "mean_absolute_difference_as_percent_of_the_mean_size": 9.1, "mean_absolute_difference_in_changes_between_members_as_percent_of_their_mean_size": null}, "ωB97M-V in C-PCM against ωB97M-V": {"on_each_member's_sign": {"agree": 2, "disagree": 0}, "on_each_pair's_order": {"agree": 0, "disagree": 0, "too_close_to_tell": 1}, "mean_difference": 10.6, "mean_absolute_difference_as_percent_of_the_mean_size": 14.6, "mean_absolute_difference_in_changes_between_members_as_percent_of_their_mean_size": null}}}, {"quantity": "the path's highest free energy above the separate reactants at 25 °C, in kJ/mol", "methods_and_checks": ["Each cluster is a free molecule, whose name gives the bond that breaks after a dash, or as atoms 1 and 2 of its SMILES, and one step's rate isn't a film's etch rate. The functionals' values are def2-TZVPD single points by PySCF 2.15.1, in SMD water unless another continuum is named, on B3LYP-D4's structures, which a learned potential proposed, and with B3LYP-D4's vibrations. Any CCSD(T) is Psi4 1.11's DLPNO, with MP2's correction to the basis limit and ωB97M-V's solvation. The separate reactants are the cluster alone, and the etchant with its waters, each at 1 mol/L but for water, which is pure. Every method's barrier is along the path whose top is the lowest found by ωB97M-V, though it may start from a minimum beside that path, and every method's highest free energy is on that same path, which needn't be the lowest by the other methods. These calculations missed their check against measurements. ωB97M-V's barriers are 13 kJ/mol (17%) off on average for molecules in water, and order 49 of 53 clearly different pairs rightly, but its differences are about as far off as the measured ones are large. Against films' etch rates it's 27 kJ/mol (30%) off for Si, Ge and their compounds, and 44 (54%) too low for metals' oxides. It orders only 24 of 35 clear pairs of films rightly, and wrongly makes nitride faster than silica in dilute HF, and Ge slower than Si in H₂O₂."], "members": [{"member": "Si(NH₂)₃–NH₂", "ωB97M-V": 71.8, "PBE0-D3(BJ)": 57.6, "r²SCAN-D4": 52.7, "LC-ωPBE-D3(BJ)": 63.3, "CCSD(T)": 76.3, "ωB97M-V in C-PCM": 87.5}, {"member": "Si(NHSiH₃)₃–NH₂", "ωB97M-V": 73.1, "PBE0-D3(BJ)": 72.7, "r²SCAN-D4": 66.9, "LC-ωPBE-D3(BJ)": 68.4, "ωB97M-V in C-PCM": 78.5}], "agreement": {"margin": 4.0, "all methods": {"on_each_member's_sign": {"agree": 2, "disagree": 0}, "on_each_pair's_order": {"agree": 0, "disagree": 1}}, "PBE0-D3(BJ) against ωB97M-V": {"on_each_member's_sign": {"agree": 2, "disagree": 0}, "on_each_pair's_order": {"agree": 0, "disagree": 0, "too_close_to_tell": 1}, "mean_difference": -7.3, "mean_absolute_difference_as_percent_of_the_mean_size": 10.1, "mean_absolute_difference_in_changes_between_members_as_percent_of_their_mean_size": null}, "r²SCAN-D4 against ωB97M-V": {"on_each_member's_sign": {"agree": 2, "disagree": 0}, "on_each_pair's_order": {"agree": 0, "disagree": 0, "too_close_to_tell": 1}, "mean_difference": -12.6, "mean_absolute_difference_as_percent_of_the_mean_size": 17.5, "mean_absolute_difference_in_changes_between_members_as_percent_of_their_mean_size": null}, "LC-ωPBE-D3(BJ) against ωB97M-V": {"on_each_member's_sign": {"agree": 2, "disagree": 0}, "on_each_pair's_order": {"agree": 0, "disagree": 0, "too_close_to_tell": 1}, "mean_difference": -6.6, "mean_absolute_difference_as_percent_of_the_mean_size": 9.1, "mean_absolute_difference_in_changes_between_members_as_percent_of_their_mean_size": null}, "ωB97M-V in C-PCM against ωB97M-V": {"on_each_member's_sign": {"agree": 2, "disagree": 0}, "on_each_pair's_order": {"agree": 0, "disagree": 0, "too_close_to_tell": 1}, "mean_difference": 10.6, "mean_absolute_difference_as_percent_of_the_mean_size": 14.6, "mean_absolute_difference_in_changes_between_members_as_percent_of_their_mean_size": null}}}]}